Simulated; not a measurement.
{"series": "Selective deposition: Ru(dmbd)(CO)₃ [tricarbonyl(2,3-dimethylbutadiene)ruthenium] on a layer of each inhibitor on amorphous SiO₂ with 4.1 OH per nm²", "what_changes": "the inhibitor", "about": "These values are gathered from the members' own records, and the series may have further members that aren't given here. A pair of members is compared in the methods that have both. The methods disagree on it if two put it in opposite orders, each by more than any stated margin, and it's otherwise too close to tell if one is within that margin. Signs are counted likewise. A percentage is null where the mean size is within the margin. Agreement between methods doesn't show that they're right.", "quantities": [{"quantity": "the whole precursor's adsorption energy on the full layer, in eV", "methods_and_checks": ["Plane-wave PAW DFT on slabs in the DFT code. Learned potentials proposed the structures, r²SCAN+rVV10 converged them, and any other method is a single point on those. Energies have no zero-point terms. Each member has the fastest of its searched reactions, by transition-state theory at 250 °C and 10 Pa, so the sort can change along the series. A product can fall back until its by-product leaves, or until a further step uses it up, which is assumed to take a second. An H atom that splits off an arriving molecule on a metal is assumed not to return. The layer is one packing in a small periodic cell, on an ideal slab, and a missing molecule repeats in every cell. A real layer has a range of gaps, and boundaries and dirt, and can spread aside to make room. A co-reactant can also change it, as by hydrolysing a silane's remaining ligands. So these numbers don't say whether a real film grows. No barrier in a layer has been checked against a measurement. Forty cases on layers were searched again, from another seed and with twice the effort. In r²SCAN+rVV10, 76 bound states moved by 0.06 eV on average (5% of the binding), and three were lower by 0.2 to 0.9 eV. 126 reactions' tops moved by 0.15 eV (13% of their mean distance from the gas's level): 12 were lower by 0.2 to 1.3 eV, and 14 higher by 0.2 to 1.0. So the fastest rate at 250 °C moved over a hundredfold on 17 of 75 faces. Both searches share their potentials and their rules for sites, and can miss the same path. These are calculated steps on ideal slabs, and no forecast of whether or where a film grows, even where the methods agree. A rule that we built on such steps called 22 of 50 published cases of selective deposition rightly (44%), where always saying “no selectivity” gets 25."], "members": [{"member": "AcOH [acetic acid]", "r²SCAN+rVV10": -0.78, "rev-vdW-DF2": -0.64, "optB88-vdW": -0.97, "HSE06-D3(BJ)": -0.78, "ωB97M-V": -0.84}, {"member": "BuPO₃H₂ [butylphosphonic acid]", "r²SCAN+rVV10": -0.73, "rev-vdW-DF2": -0.68, "optB88-vdW": -1.0, "HSE06-D3(BJ)": -0.76, "ωB97M-V": -0.83}, {"member": "Si(nPr)(OMe)₃ [trimethoxy(propyl)silane]", "r²SCAN+rVV10": -0.6, "rev-vdW-DF2": -0.55, "optB88-vdW": -0.78, "HSE06-D3(BJ)": -0.61, "ωB97M-V": -0.67}, {"member": "SiMe₂(NMe₂)₂ [bis(dimethylamino)dimethylsilane]", "r²SCAN+rVV10": -0.74, "rev-vdW-DF2": -0.68, "optB88-vdW": -1.02, "HSE06-D3(BJ)": -0.77, "ωB97M-V": -0.81}, {"member": "SiMe₃(NMe₂) [(dimethylamino)trimethylsilane]", "r²SCAN+rVV10": -0.56, "rev-vdW-DF2": -0.51, "optB88-vdW": -0.77, "HSE06-D3(BJ)": -0.61, "ωB97M-V": -0.64}], "agreement": {"margin": 0.1, "all methods": {"on_each_member's_sign": {"agree": 5, "disagree": 0}, "on_each_pair's_order": {"agree": 5, "disagree": 0, "too_close_to_tell": 5}}, "rev-vdW-DF2 against r²SCAN+rVV10": {"on_each_member's_sign": {"agree": 5, "disagree": 0}, "on_each_pair's_order": {"agree": 5, "disagree": 0, "too_close_to_tell": 5}, "mean_difference": 0.07, "mean_absolute_difference_as_percent_of_the_mean_size": 10.3, "mean_absolute_difference_in_changes_between_members_as_percent_of_their_mean_size": 32.8}, "optB88-vdW against r²SCAN+rVV10": {"on_each_member's_sign": {"agree": 5, "disagree": 0}, "on_each_pair's_order": {"agree": 6, "disagree": 0, "too_close_to_tell": 4}, "mean_difference": -0.226, "mean_absolute_difference_as_percent_of_the_mean_size": 33.1, "mean_absolute_difference_in_changes_between_members_as_percent_of_their_mean_size": 48.3}, "HSE06-D3(BJ) against r²SCAN+rVV10": {"on_each_member's_sign": {"agree": 5, "disagree": 0}, "on_each_pair's_order": {"agree": 6, "disagree": 0, "too_close_to_tell": 4}, "mean_difference": -0.024, "mean_absolute_difference_as_percent_of_the_mean_size": 3.5, "mean_absolute_difference_in_changes_between_members_as_percent_of_their_mean_size": 20.7}, "ωB97M-V against r²SCAN+rVV10": {"on_each_member's_sign": {"agree": 5, "disagree": 0}, "on_each_pair's_order": {"agree": 6, "disagree": 0, "too_close_to_tell": 4}, "mean_difference": -0.076, "mean_absolute_difference_as_percent_of_the_mean_size": 11.1, "mean_absolute_difference_in_changes_between_members_as_percent_of_their_mean_size": 15.5}}}, {"quantity": "the energy of the fastest reaction's top on the full layer, from the reactants, in eV", "methods_and_checks": ["Plane-wave PAW DFT on slabs in the DFT code. Learned potentials proposed the structures, r²SCAN+rVV10 converged them, and any other method is a single point on those. Energies have no zero-point terms. Each member has the fastest of its searched reactions, by transition-state theory at 250 °C and 10 Pa, so the sort can change along the series. A product can fall back until its by-product leaves, or until a further step uses it up, which is assumed to take a second. An H atom that splits off an arriving molecule on a metal is assumed not to return. The layer is one packing in a small periodic cell, on an ideal slab, and a missing molecule repeats in every cell. A real layer has a range of gaps, and boundaries and dirt, and can spread aside to make room. A co-reactant can also change it, as by hydrolysing a silane's remaining ligands. So these numbers don't say whether a real film grows. No barrier in a layer has been checked against a measurement. Forty cases on layers were searched again, from another seed and with twice the effort. In r²SCAN+rVV10, 76 bound states moved by 0.06 eV on average (5% of the binding), and three were lower by 0.2 to 0.9 eV. 126 reactions' tops moved by 0.15 eV (13% of their mean distance from the gas's level): 12 were lower by 0.2 to 1.3 eV, and 14 higher by 0.2 to 1.0. So the fastest rate at 250 °C moved over a hundredfold on 17 of 75 faces. Both searches share their potentials and their rules for sites, and can miss the same path. These are calculated steps on ideal slabs, and no forecast of whether or where a film grows, even where the methods agree. A rule that we built on such steps called 22 of 50 published cases of selective deposition rightly (44%), where always saying “no selectivity” gets 25."], "members": [{"member": "AcOH [acetic acid]", "note": "[C₂H₃O₂]* + Ru(dmbd)(CO)₃ → [C₂H₃O₂]Ru(dmbd)(CO)₂* + CO, where the inhibitor's group is in square brackets.", "r²SCAN+rVV10": 0.94, "rev-vdW-DF2": 1.03, "optB88-vdW": 0.66, "HSE06-D3(BJ)": 1.01, "ωB97M-V": 0.85}, {"member": "BuPO₃H₂ [butylphosphonic acid]", "note": "[C₄H₁₀O₃P]* + Ru(dmbd)(CO)₃ → [C₄H₁₀O₃P]Ru(dmbd)(CO)₂* + CO, where the inhibitor's group is in square brackets.", "r²SCAN+rVV10": 0.82, "rev-vdW-DF2": 0.97, "optB88-vdW": 0.48, "HSE06-D3(BJ)": 0.93, "ωB97M-V": 0.62}, {"member": "Si(nPr)(OMe)₃ [trimethoxy(propyl)silane]", "note": "[C₅H₁₃O₂Si]* + Ru(dmbd)(CO)₃ → [C₅H₁₃O₂Si]Ru(dmbd)(CO)₂* + CO, where the inhibitor's group is in square brackets.", "r²SCAN+rVV10": 1.38, "rev-vdW-DF2": 1.49, "optB88-vdW": 1.11, "HSE06-D3(BJ)": 1.46, "ωB97M-V": 1.15}, {"member": "SiMe₂(NMe₂)₂ [bis(dimethylamino)dimethylsilane]", "note": "[C₄H₁₂NSi]* + Ru(dmbd)(CO)₃ → [C₄H₁₂NSi]Ru(dmbd)(CO)₂* + CO, where the inhibitor's group is in square brackets.", "r²SCAN+rVV10": 1.05, "rev-vdW-DF2": 1.11, "optB88-vdW": 0.84, "HSE06-D3(BJ)": 1.21, "ωB97M-V": 1.05}, {"member": "SiMe₃(NMe₂) [(dimethylamino)trimethylsilane]", "note": "O–H* + Ru(dmbd)(CO)₃ → O–Ru(CO)₃(dmbd·H)*.", "r²SCAN+rVV10": 3.03, "rev-vdW-DF2": 3.26, "optB88-vdW": 2.84, "HSE06-D3(BJ)": 3.17, "ωB97M-V": 2.95}], "agreement": {"margin": 0.1, "all methods": {"on_each_member's_sign": {"agree": 5, "disagree": 0}, "on_each_pair's_order": {"agree": 7, "disagree": 0, "too_close_to_tell": 3}}, "rev-vdW-DF2 against r²SCAN+rVV10": {"on_each_member's_sign": {"agree": 5, "disagree": 0}, "on_each_pair's_order": {"agree": 8, "disagree": 0, "too_close_to_tell": 2}, "mean_difference": 0.128, "mean_absolute_difference_as_percent_of_the_mean_size": 8.9, "mean_absolute_difference_in_changes_between_members_as_percent_of_their_mean_size": 8.2}, "optB88-vdW against r²SCAN+rVV10": {"on_each_member's_sign": {"agree": 5, "disagree": 0}, "on_each_pair's_order": {"agree": 10, "disagree": 0}, "mean_difference": -0.258, "mean_absolute_difference_as_percent_of_the_mean_size": 17.9, "mean_absolute_difference_in_changes_between_members_as_percent_of_their_mean_size": 7.6}, "HSE06-D3(BJ) against r²SCAN+rVV10": {"on_each_member's_sign": {"agree": 5, "disagree": 0}, "on_each_pair's_order": {"agree": 9, "disagree": 0, "too_close_to_tell": 1}, "mean_difference": 0.112, "mean_absolute_difference_as_percent_of_the_mean_size": 7.8, "mean_absolute_difference_in_changes_between_members_as_percent_of_their_mean_size": 4.9}, "ωB97M-V against r²SCAN+rVV10": {"on_each_member's_sign": {"agree": 5, "disagree": 0}, "on_each_pair's_order": {"agree": 9, "disagree": 0, "too_close_to_tell": 1}, "mean_difference": -0.12, "mean_absolute_difference_as_percent_of_the_mean_size": 8.3, "mean_absolute_difference_in_changes_between_members_as_percent_of_their_mean_size": 11.9}}}, {"quantity": "the whole precursor's adsorption energy on the layer with one molecule missing, in eV", "methods_and_checks": ["Plane-wave PAW DFT on slabs in the DFT code. Learned potentials proposed the structures, r²SCAN+rVV10 converged them, and any other method is a single point on those. Energies have no zero-point terms. Each member has the fastest of its searched reactions, by transition-state theory at 250 °C and 10 Pa, so the sort can change along the series. A product can fall back until its by-product leaves, or until a further step uses it up, which is assumed to take a second. An H atom that splits off an arriving molecule on a metal is assumed not to return. The layer is one packing in a small periodic cell, on an ideal slab, and a missing molecule repeats in every cell. A real layer has a range of gaps, and boundaries and dirt, and can spread aside to make room. A co-reactant can also change it, as by hydrolysing a silane's remaining ligands. So these numbers don't say whether a real film grows. No barrier in a layer has been checked against a measurement. Forty cases on layers were searched again, from another seed and with twice the effort. In r²SCAN+rVV10, 76 bound states moved by 0.06 eV on average (5% of the binding), and three were lower by 0.2 to 0.9 eV. 126 reactions' tops moved by 0.15 eV (13% of their mean distance from the gas's level): 12 were lower by 0.2 to 1.3 eV, and 14 higher by 0.2 to 1.0. So the fastest rate at 250 °C moved over a hundredfold on 17 of 75 faces. Both searches share their potentials and their rules for sites, and can miss the same path. These are calculated steps on ideal slabs, and no forecast of whether or where a film grows, even where the methods agree. A rule that we built on such steps called 22 of 50 published cases of selective deposition rightly (44%), where always saying “no selectivity” gets 25."], "members": [{"member": "AcOH [acetic acid]", "r²SCAN+rVV10": -0.74, "rev-vdW-DF2": -0.65, "optB88-vdW": -0.97, "HSE06-D3(BJ)": -0.76, "ωB97M-V": -0.78}, {"member": "BuPO₃H₂ [butylphosphonic acid]", "r²SCAN+rVV10": -0.82, "rev-vdW-DF2": -0.73, "optB88-vdW": -1.16, "HSE06-D3(BJ)": -0.85, "ωB97M-V": -0.93}, {"member": "Si(nPr)(OMe)₃ [trimethoxy(propyl)silane]", "r²SCAN+rVV10": -0.9, "rev-vdW-DF2": -0.86, "optB88-vdW": -1.18, "HSE06-D3(BJ)": -0.93, "ωB97M-V": -0.93}, {"member": "SiMe₂(NMe₂)₂ [bis(dimethylamino)dimethylsilane]", "r²SCAN+rVV10": -0.64, "rev-vdW-DF2": -0.55, "optB88-vdW": -0.91, "HSE06-D3(BJ)": -0.71, "ωB97M-V": -0.76}, {"member": "SiMe₃(NMe₂) [(dimethylamino)trimethylsilane]", "r²SCAN+rVV10": -0.65, "rev-vdW-DF2": -0.57, "optB88-vdW": -0.86, "HSE06-D3(BJ)": -0.7, "ωB97M-V": -0.72}], "agreement": {"margin": 0.1, "all methods": {"on_each_member's_sign": {"agree": 5, "disagree": 0}, "on_each_pair's_order": {"agree": 5, "disagree": 0, "too_close_to_tell": 5}}, "rev-vdW-DF2 against r²SCAN+rVV10": {"on_each_member's_sign": {"agree": 5, "disagree": 0}, "on_each_pair's_order": {"agree": 5, "disagree": 0, "too_close_to_tell": 5}, "mean_difference": 0.078, "mean_absolute_difference_as_percent_of_the_mean_size": 10.4, "mean_absolute_difference_in_changes_between_members_as_percent_of_their_mean_size": 15.9}, "optB88-vdW against r²SCAN+rVV10": {"on_each_member's_sign": {"agree": 5, "disagree": 0}, "on_each_pair's_order": {"agree": 5, "disagree": 0, "too_close_to_tell": 5}, "mean_difference": -0.266, "mean_absolute_difference_as_percent_of_the_mean_size": 35.5, "mean_absolute_difference_in_changes_between_members_as_percent_of_their_mean_size": 44.9}, "HSE06-D3(BJ) against r²SCAN+rVV10": {"on_each_member's_sign": {"agree": 5, "disagree": 0}, "on_each_pair's_order": {"agree": 5, "disagree": 0, "too_close_to_tell": 5}, "mean_difference": -0.04, "mean_absolute_difference_as_percent_of_the_mean_size": 5.3, "mean_absolute_difference_in_changes_between_members_as_percent_of_their_mean_size": 17.4}, "ωB97M-V against r²SCAN+rVV10": {"on_each_member's_sign": {"agree": 5, "disagree": 0}, "on_each_pair's_order": {"agree": 5, "disagree": 0, "too_close_to_tell": 5}, "mean_difference": -0.074, "mean_absolute_difference_as_percent_of_the_mean_size": 9.9, "mean_absolute_difference_in_changes_between_members_as_percent_of_their_mean_size": 36.2}}}, {"quantity": "the energy of the fastest reaction's top on the layer with one molecule missing, from the reactants, in eV", "methods_and_checks": ["Plane-wave PAW DFT on slabs in the DFT code. Learned potentials proposed the structures, r²SCAN+rVV10 converged them, and any other method is a single point on those. Energies have no zero-point terms. Each member has the fastest of its searched reactions, by transition-state theory at 250 °C and 10 Pa, so the sort can change along the series. A product can fall back until its by-product leaves, or until a further step uses it up, which is assumed to take a second. An H atom that splits off an arriving molecule on a metal is assumed not to return. The layer is one packing in a small periodic cell, on an ideal slab, and a missing molecule repeats in every cell. A real layer has a range of gaps, and boundaries and dirt, and can spread aside to make room. A co-reactant can also change it, as by hydrolysing a silane's remaining ligands. So these numbers don't say whether a real film grows. No barrier in a layer has been checked against a measurement. Forty cases on layers were searched again, from another seed and with twice the effort. In r²SCAN+rVV10, 76 bound states moved by 0.06 eV on average (5% of the binding), and three were lower by 0.2 to 0.9 eV. 126 reactions' tops moved by 0.15 eV (13% of their mean distance from the gas's level): 12 were lower by 0.2 to 1.3 eV, and 14 higher by 0.2 to 1.0. So the fastest rate at 250 °C moved over a hundredfold on 17 of 75 faces. Both searches share their potentials and their rules for sites, and can miss the same path. These are calculated steps on ideal slabs, and no forecast of whether or where a film grows, even where the methods agree. A rule that we built on such steps called 22 of 50 published cases of selective deposition rightly (44%), where always saying “no selectivity” gets 25."], "members": [{"member": "AcOH [acetic acid]", "note": "[C₂H₃O₂]* + Ru(dmbd)(CO)₃ → [C₂H₃O₂]Ru(dmbd)(CO)₂* + CO, where the inhibitor's group is in square brackets.", "r²SCAN+rVV10": 0.99, "rev-vdW-DF2": 1.08, "optB88-vdW": 0.79, "HSE06-D3(BJ)": 1.14, "ωB97M-V": 0.98}, {"member": "BuPO₃H₂ [butylphosphonic acid]", "note": "[C₄H₁₀O₃P]* + Ru(dmbd)(CO)₃ → [C₄H₁₀O₃P]Ru(dmbd)(CO)₂* + CO, where the inhibitor's group is in square brackets.", "r²SCAN+rVV10": 0.91, "rev-vdW-DF2": 1.02, "optB88-vdW": 0.65, "HSE06-D3(BJ)": 0.97, "ωB97M-V": 0.76}, {"member": "Si(nPr)(OMe)₃ [trimethoxy(propyl)silane]", "note": "[C₅H₁₃O₂Si]* + Ru(dmbd)(CO)₃ → [C₅H₁₃O₂Si]Ru(dmbd)(CO)₂* + CO, where the inhibitor's group is in square brackets.", "r²SCAN+rVV10": 1.1, "rev-vdW-DF2": 1.17, "optB88-vdW": 0.79, "HSE06-D3(BJ)": 1.2, "ωB97M-V": 1.01}, {"member": "SiMe₂(NMe₂)₂ [bis(dimethylamino)dimethylsilane]", "note": "[C₄H₁₂NSi]* + Ru(dmbd)(CO)₃ → [C₄H₁₂NSi]Ru(dmbd)(CO)₂* + CO, where the inhibitor's group is in square brackets.", "r²SCAN+rVV10": 1.21, "rev-vdW-DF2": 1.29, "optB88-vdW": 1.0, "HSE06-D3(BJ)": 1.3, "ωB97M-V": 1.19}], "agreement": {"margin": 0.1, "all methods": {"on_each_member's_sign": {"agree": 4, "disagree": 0}, "on_each_pair's_order": {"agree": 3, "disagree": 0, "too_close_to_tell": 3}}, "rev-vdW-DF2 against r²SCAN+rVV10": {"on_each_member's_sign": {"agree": 4, "disagree": 0}, "on_each_pair's_order": {"agree": 4, "disagree": 0, "too_close_to_tell": 2}, "mean_difference": 0.0875, "mean_absolute_difference_as_percent_of_the_mean_size": 8.3, "mean_absolute_difference_in_changes_between_members_as_percent_of_their_mean_size": 12.9}, "optB88-vdW against r²SCAN+rVV10": {"on_each_member's_sign": {"agree": 4, "disagree": 0}, "on_each_pair's_order": {"agree": 4, "disagree": 0, "too_close_to_tell": 2}, "mean_difference": -0.245, "mean_absolute_difference_as_percent_of_the_mean_size": 23.3, "mean_absolute_difference_in_changes_between_members_as_percent_of_their_mean_size": 37.6}, "HSE06-D3(BJ) against r²SCAN+rVV10": {"on_each_member's_sign": {"agree": 4, "disagree": 0}, "on_each_pair's_order": {"agree": 3, "disagree": 0, "too_close_to_tell": 3}, "mean_difference": 0.1, "mean_absolute_difference_as_percent_of_the_mean_size": 9.5, "mean_absolute_difference_in_changes_between_members_as_percent_of_their_mean_size": 27.7}, "ωB97M-V against r²SCAN+rVV10": {"on_each_member's_sign": {"agree": 4, "disagree": 0}, "on_each_pair's_order": {"agree": 4, "disagree": 0, "too_close_to_tell": 2}, "mean_difference": -0.0675, "mean_absolute_difference_as_percent_of_the_mean_size": 6.4, "mean_absolute_difference_in_changes_between_members_as_percent_of_their_mean_size": 48.5}}}]}